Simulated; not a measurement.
{"formula": "BaCoCm2S5", "space_group": "I4/mcm", "property": "orbital make-up of the electronic states", "method": {"name": "r²SCAN, with Löwdin's projections of the states", "program": "our DFT code", "known_error": "In our tests on 61 crystals, our DFT code and VASP agreed within 0.05 eV on a centre and 1 point on a share nine times in ten, but another choice of orbitals often changes a share by 10 to 60% of itself, and typically moves a centre by 0.1 eV, or by 0.3 for an early metal's d and 0.7 for a metal's p."}, "notes": ["Our DFT code projects the states on free atoms' orbitals, made orthogonal by Löwdin's method, and our own script averages over energy, so counts and shares are approximate.", "A shell's centre is the mean energy of the middle 80% of its filled states, over all its element's atoms, and its marks are the means around their 10% and 90% points. Its count includes its share of the bonds, so a formally empty shell has one too.", "Energies are from the valence-band top, and states are counted down to −12 eV, or −17 for Ba 5p, Cm 6d and S 3p. A shell may have gaps between its marks, so its centre is a mean and needn't be a level. Weight in a distant band can pull a mark far out, and the centre too.", "In reality the 5f states of Cm are much changed by spin–orbit coupling and by correlation, which are left out, so their figures are only a rough guide.", "The shares of the highest filled and the lowest empty state are means over any states that are degenerate with them. Those within 0.3 eV can differ, since a flatter band nearby can outweigh that state.", "The rest of the states lies in shells that aren't named, such as most elements' outer s, or in no orbital, as between the atoms. Most metals' empty p shells aren't projected on, so their neighbours' counts and shares take in part of that weight.", "The empty d shell of Ba is projected on for the shares, and not for the counts.", "The d shells of Ba and Cm are wide enough to take in part of the neighbours' states, so their weight in the filled states can be too high.", "These states are calculated without spin–orbit coupling, which would split Ba 5p.", "The remaining notes are on the crystal's structure and ground state.", "Nearly all the compounds of Cm from which the hull is built are copies of like elements' compounds, so a missing competing phase is likelier than usual.", "r²SCAN can choose the wrong magnetic order, or give one to a crystal that really has none."], "caution": "The crystal's structure or ground state is in some doubt; see the notes after the results.", "structure": {"cell": {"a": 7.77, "c": 13.503}, "sites": [["Ba", "4a", 0, 0, 0.25], ["Co", "4b", 0, 0.5, 0.25], ["Cm", "8h", 0.1626, 0.6626, 0], ["S", "4c", 0, 0, 0], ["S", "16l", 0.1472, 0.6472, 0.3659]], "relaxed_in": "r²SCAN", "starting_structure": "a guess, made by putting other elements into another crystal's structure, with its cell estimated from like compounds, by learned potentials and a fit to DFT's volumes"}, "values": {"filled_shells": {"Ba 5p": {"electrons_per_atom": 6.0, "centre_eV": -12.66, "lower_mark_eV": -13.4, "upper_mark_eV": -11.9}, "Co 3d": {"electrons_per_atom": 7.4, "centre_eV": -2.63, "lower_mark_eV": -4.7, "upper_mark_eV": -0.6}, "Cm 6d": {"electrons_per_atom": 1.9, "centre_eV": null, "lower_mark_eV": null, "upper_mark_eV": -1.3}, "Cm 5f": {"electrons_per_atom": 7.1, "centre_eV": -2.95, "lower_mark_eV": -3.4, "upper_mark_eV": -2.2}, "S 3p": {"electrons_per_atom": 4.8, "centre_eV": -2.7, "lower_mark_eV": -4.6, "upper_mark_eV": -0.9}}, "shares_within_0.3_eV_of_the_valence_band_top_percent": {"S 3p": 56, "Co 3d": 34, "Cm 6d": 4, "Cm 5f": 3, "Ba 5d": 2, "the rest": 2}, "shares_within_0.3_eV_of_the_conduction_band_bottom_percent": {"Co 3d": 65, "Cm 6d": 18, "S 3p": 8, "Cm 5f": 2, "Ba 5d": 2, "the rest": 5}, "shares_of_the_highest_filled_state_percent": {"S 3p": 59, "Co 3d": 32, "Cm 6d": 4, "Cm 5f": 4, "the rest": 1}, "shares_of_the_lowest_empty_state_percent": {"Co 3d": 62, "Cm 6d": 24, "Ba 5d": 4, "S 3p": 3, "Cm 5f": 1, "the rest": 6}}, "ground_state": {"method": "r²SCAN", "program": "our DFT code", "energy_above_hull_meV_per_atom": 20, "magnetic_order": "antiferromagnetic"}, "notes_on_the_results": {"notes": ["Part of Cm 6d lies far down, among the s bands, which pull its lower mark down to −12.5 eV, and can pull its centre too, which comes out at −4.51 eV, so neither is given as a value.", "The highest energy at which Ba 5p holds most of the states is −12.73 eV, with no empty range between that and the next filled states.", "The remaining notes are on the crystal's structure and ground state.", "The ground state's band edges weren't searched for again with spin–orbit coupling, so its gap with that may be too wide.", "Without a U, the gap in r²SCAN of a compound with moments on an open d shell can be several times too narrow."]}, "run_times": {"this_property": ["Our DFT code, r²SCAN single point with density of states, 2 runs (36 atoms, 48 k-points, 196-point k-mesh for the density of states, spin-polarised): 2.2 to 2.6 min each on 16 vCPUs (Intel Xeon).", "Of these, the runs added for the analysis of the shells (methods run: r²SCAN) used 35 vCPU-minutes.", "Of these, the runs added for the analysis of the band edges (methods run: r²SCAN) used 42 vCPU-minutes.", "A calculation may also rest on runs that weren't added for it."]}}